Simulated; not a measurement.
{"series": "Selective deposition: Hf(OiPr)₄ [tetraisopropoxohafnium] on a layer of each inhibitor on amorphous SiO₂ with 4.1 OH per nm²", "what_changes": "the inhibitor", "about": "These values are gathered from the members' own records, and the series may have further members that aren't given here. A pair of members is compared in the methods that have both. The methods disagree on it if two put it in opposite orders, each by more than any stated margin, and it's otherwise too close to tell if one is within that margin. Signs are counted likewise. A percentage is null where the mean size is within the margin. Agreement between methods doesn't show that they're right.", "quantities": [{"quantity": "the whole precursor's adsorption energy on the full layer, in eV", "methods_and_checks": ["Plane-wave PAW DFT on slabs in the DFT code. Learned potentials proposed the structures, r²SCAN+rVV10 converged them, and any other method is a single point on those. Energies have no zero-point terms. Each member has the fastest of its searched reactions, by transition-state theory at 250 °C and 10 Pa, so the sort can change along the series. A product can fall back until its by-product leaves, or until a further step uses it up, which is assumed to take a second. An H atom that splits off an arriving molecule on a metal is assumed not to return. The layer is one packing in a small periodic cell, on an ideal slab, and a missing molecule repeats in every cell. A real layer has a range of gaps, and boundaries and dirt, and can spread aside to make room. A co-reactant can also change it, as by hydrolysing a silane's remaining ligands. So these numbers don't say whether a real film grows. No barrier in a layer has been checked against a measurement. Forty cases on layers were searched again, from another seed and with twice the effort. In r²SCAN+rVV10, 76 bound states moved by 0.06 eV on average (5% of the binding), and three were lower by 0.2 to 0.9 eV. 126 reactions' tops moved by 0.15 eV (13% of their mean distance from the gas's level): 12 were lower by 0.2 to 1.3 eV, and 14 higher by 0.2 to 1.0. So the fastest rate at 250 °C moved over a hundredfold on 17 of 75 faces. Both searches share their potentials and their rules for sites, and can miss the same path. These are calculated steps on ideal slabs, and no forecast of whether or where a film grows, even where the methods agree. A rule that we built on such steps called 22 of 50 published cases of selective deposition rightly (44%), where always saying “no selectivity” gets 25."], "members": [{"member": "AcOH [acetic acid]", "r²SCAN+rVV10": -1.66, "rev-vdW-DF2": -1.34, "optB88-vdW": -1.94, "HSE06-D3(BJ)": -1.44, "ωB97M-V": -1.86}, {"member": "SiMe₂(NMe₂)₂ [bis(dimethylamino)dimethylsilane]", "r²SCAN+rVV10": -1.13, "rev-vdW-DF2": -0.91, "optB88-vdW": -1.3, "HSE06-D3(BJ)": -1.01, "ωB97M-V": -1.25}, {"member": "SiMe₃(NMe₂) [(dimethylamino)trimethylsilane]", "r²SCAN+rVV10": -0.83, "rev-vdW-DF2": -0.77, "optB88-vdW": -1.18, "HSE06-D3(BJ)": -0.91, "ωB97M-V": -0.94}], "agreement": {"margin": 0.1, "all methods": {"on_each_member's_sign": {"agree": 3, "disagree": 0}, "on_each_pair's_order": {"agree": 2, "disagree": 0, "too_close_to_tell": 1}}, "rev-vdW-DF2 against r²SCAN+rVV10": {"on_each_member's_sign": {"agree": 3, "disagree": 0}, "on_each_pair's_order": {"agree": 3, "disagree": 0}, "mean_difference": 0.2, "mean_absolute_difference_as_percent_of_the_mean_size": 16.6, "mean_absolute_difference_in_changes_between_members_as_percent_of_their_mean_size": 31.3}, "optB88-vdW against r²SCAN+rVV10": {"on_each_member's_sign": {"agree": 3, "disagree": 0}, "on_each_pair's_order": {"agree": 3, "disagree": 0}, "mean_difference": -0.267, "mean_absolute_difference_as_percent_of_the_mean_size": 22.1, "mean_absolute_difference_in_changes_between_members_as_percent_of_their_mean_size": 21.7}, "HSE06-D3(BJ) against r²SCAN+rVV10": {"on_each_member's_sign": {"agree": 3, "disagree": 0}, "on_each_pair's_order": {"agree": 2, "disagree": 0, "too_close_to_tell": 1}, "mean_difference": 0.0867, "mean_absolute_difference_as_percent_of_the_mean_size": 11.6, "mean_absolute_difference_in_changes_between_members_as_percent_of_their_mean_size": 36.1}, "ωB97M-V against r²SCAN+rVV10": {"on_each_member's_sign": {"agree": 3, "disagree": 0}, "on_each_pair's_order": {"agree": 3, "disagree": 0}, "mean_difference": -0.143, "mean_absolute_difference_as_percent_of_the_mean_size": 11.9, "mean_absolute_difference_in_changes_between_members_as_percent_of_their_mean_size": 10.8}}}, {"quantity": "the energy of the fastest reaction's top on the full layer, from the reactants, in eV", "methods_and_checks": ["Plane-wave PAW DFT on slabs in the DFT code. Learned potentials proposed the structures, r²SCAN+rVV10 converged them, and any other method is a single point on those. Energies have no zero-point terms. Each member has the fastest of its searched reactions, by transition-state theory at 250 °C and 10 Pa, so the sort can change along the series. A product can fall back until its by-product leaves, or until a further step uses it up, which is assumed to take a second. An H atom that splits off an arriving molecule on a metal is assumed not to return. The layer is one packing in a small periodic cell, on an ideal slab, and a missing molecule repeats in every cell. A real layer has a range of gaps, and boundaries and dirt, and can spread aside to make room. A co-reactant can also change it, as by hydrolysing a silane's remaining ligands. So these numbers don't say whether a real film grows. No barrier in a layer has been checked against a measurement. Forty cases on layers were searched again, from another seed and with twice the effort. In r²SCAN+rVV10, 76 bound states moved by 0.06 eV on average (5% of the binding), and three were lower by 0.2 to 0.9 eV. 126 reactions' tops moved by 0.15 eV (13% of their mean distance from the gas's level): 12 were lower by 0.2 to 1.3 eV, and 14 higher by 0.2 to 1.0. So the fastest rate at 250 °C moved over a hundredfold on 17 of 75 faces. Both searches share their potentials and their rules for sites, and can miss the same path. These are calculated steps on ideal slabs, and no forecast of whether or where a film grows, even where the methods agree. A rule that we built on such steps called 22 of 50 published cases of selective deposition rightly (44%), where always saying “no selectivity” gets 25."], "members": [{"member": "AcOH [acetic acid]", "note": "[C₂H₃O₂]* + Hf(OiPr)₄ → OiPr* + [C₂H₃O₂]Hf(OiPr)₃, where the inhibitor's group is in square brackets.", "r²SCAN+rVV10": -0.89, "rev-vdW-DF2": -0.54, "optB88-vdW": -1.17, "HSE06-D3(BJ)": -0.61, "ωB97M-V": -1.12}, {"member": "SiMe₂(NMe₂)₂ [bis(dimethylamino)dimethylsilane]", "note": "O–H* + Hf(OiPr)₄ → O–Hf(OiPr)₃* + iPrOH.", "r²SCAN+rVV10": -0.23, "rev-vdW-DF2": 0.08, "optB88-vdW": -0.55, "HSE06-D3(BJ)": -0.07, "ωB97M-V": -0.49}, {"member": "SiMe₃(NMe₂) [(dimethylamino)trimethylsilane]", "note": "O–H* + Hf(OiPr)₄ → O–Hf(OiPr)₃* + iPrOH.", "r²SCAN+rVV10": 0.34, "rev-vdW-DF2": 0.77, "optB88-vdW": 0.15, "HSE06-D3(BJ)": 0.53, "ωB97M-V": 0.14}], "agreement": {"margin": 0.1, "all methods": {"on_each_member's_sign": {"agree": 2, "disagree": 0, "too_close_to_tell": 1}, "on_each_pair's_order": {"agree": 3, "disagree": 0}}, "rev-vdW-DF2 against r²SCAN+rVV10": {"on_each_member's_sign": {"agree": 2, "disagree": 0, "too_close_to_tell": 1}, "on_each_pair's_order": {"agree": 3, "disagree": 0}, "mean_difference": 0.363, "mean_absolute_difference_as_percent_of_the_mean_size": 74.7, "mean_absolute_difference_in_changes_between_members_as_percent_of_their_mean_size": 9.8}, "optB88-vdW against r²SCAN+rVV10": {"on_each_member's_sign": {"agree": 3, "disagree": 0}, "on_each_pair's_order": {"agree": 3, "disagree": 0}, "mean_difference": -0.263, "mean_absolute_difference_as_percent_of_the_mean_size": 54.1, "mean_absolute_difference_in_changes_between_members_as_percent_of_their_mean_size": 10.6}, "HSE06-D3(BJ) against r²SCAN+rVV10": {"on_each_member's_sign": {"agree": 2, "disagree": 0, "too_close_to_tell": 1}, "on_each_pair's_order": {"agree": 3, "disagree": 0}, "mean_difference": 0.21, "mean_absolute_difference_as_percent_of_the_mean_size": 43.2, "mean_absolute_difference_in_changes_between_members_as_percent_of_their_mean_size": 9.8}, "ωB97M-V against r²SCAN+rVV10": {"on_each_member's_sign": {"agree": 3, "disagree": 0}, "on_each_pair's_order": {"agree": 3, "disagree": 0}, "mean_difference": -0.23, "mean_absolute_difference_as_percent_of_the_mean_size": 47.3, "mean_absolute_difference_in_changes_between_members_as_percent_of_their_mean_size": 4.9}}}, {"quantity": "the whole precursor's adsorption energy on the layer with one molecule missing, in eV", "methods_and_checks": ["Plane-wave PAW DFT on slabs in the DFT code. Learned potentials proposed the structures, r²SCAN+rVV10 converged them, and any other method is a single point on those. Energies have no zero-point terms. Each member has the fastest of its searched reactions, by transition-state theory at 250 °C and 10 Pa, so the sort can change along the series. A product can fall back until its by-product leaves, or until a further step uses it up, which is assumed to take a second. An H atom that splits off an arriving molecule on a metal is assumed not to return. The layer is one packing in a small periodic cell, on an ideal slab, and a missing molecule repeats in every cell. A real layer has a range of gaps, and boundaries and dirt, and can spread aside to make room. A co-reactant can also change it, as by hydrolysing a silane's remaining ligands. So these numbers don't say whether a real film grows. No barrier in a layer has been checked against a measurement. Forty cases on layers were searched again, from another seed and with twice the effort. In r²SCAN+rVV10, 76 bound states moved by 0.06 eV on average (5% of the binding), and three were lower by 0.2 to 0.9 eV. 126 reactions' tops moved by 0.15 eV (13% of their mean distance from the gas's level): 12 were lower by 0.2 to 1.3 eV, and 14 higher by 0.2 to 1.0. So the fastest rate at 250 °C moved over a hundredfold on 17 of 75 faces. Both searches share their potentials and their rules for sites, and can miss the same path. These are calculated steps on ideal slabs, and no forecast of whether or where a film grows, even where the methods agree. A rule that we built on such steps called 22 of 50 published cases of selective deposition rightly (44%), where always saying “no selectivity” gets 25."], "members": [{"member": "AcOH [acetic acid]", "r²SCAN+rVV10": -1.73, "rev-vdW-DF2": -1.44, "optB88-vdW": -1.98, "HSE06-D3(BJ)": -1.58, "ωB97M-V": -1.9}, {"member": "SiMe₂(NMe₂)₂ [bis(dimethylamino)dimethylsilane]", "r²SCAN+rVV10": -1.13, "rev-vdW-DF2": -1.08, "optB88-vdW": -1.63, "HSE06-D3(BJ)": -1.31, "ωB97M-V": -1.32}, {"member": "SiMe₃(NMe₂) [(dimethylamino)trimethylsilane]", "r²SCAN+rVV10": -0.89, "rev-vdW-DF2": -0.8, "optB88-vdW": -1.28, "HSE06-D3(BJ)": -0.96, "ωB97M-V": -1.01}], "agreement": {"margin": 0.1, "all methods": {"on_each_member's_sign": {"agree": 3, "disagree": 0}, "on_each_pair's_order": {"agree": 3, "disagree": 0}}, "rev-vdW-DF2 against r²SCAN+rVV10": {"on_each_member's_sign": {"agree": 3, "disagree": 0}, "on_each_pair's_order": {"agree": 3, "disagree": 0}, "mean_difference": 0.143, "mean_absolute_difference_as_percent_of_the_mean_size": 11.5, "mean_absolute_difference_in_changes_between_members_as_percent_of_their_mean_size": 28.6}, "optB88-vdW against r²SCAN+rVV10": {"on_each_member's_sign": {"agree": 3, "disagree": 0}, "on_each_pair's_order": {"agree": 3, "disagree": 0}, "mean_difference": -0.38, "mean_absolute_difference_as_percent_of_the_mean_size": 30.4, "mean_absolute_difference_in_changes_between_members_as_percent_of_their_mean_size": 29.8}, "HSE06-D3(BJ) against r²SCAN+rVV10": {"on_each_member's_sign": {"agree": 3, "disagree": 0}, "on_each_pair's_order": {"agree": 3, "disagree": 0}, "mean_difference": -0.0333, "mean_absolute_difference_as_percent_of_the_mean_size": 10.7, "mean_absolute_difference_in_changes_between_members_as_percent_of_their_mean_size": 39.3}, "ωB97M-V against r²SCAN+rVV10": {"on_each_member's_sign": {"agree": 3, "disagree": 0}, "on_each_pair's_order": {"agree": 3, "disagree": 0}, "mean_difference": -0.16, "mean_absolute_difference_as_percent_of_the_mean_size": 12.8, "mean_absolute_difference_in_changes_between_members_as_percent_of_their_mean_size": 8.3}}}, {"quantity": "the energy of the fastest reaction's top on the layer with one molecule missing, from the reactants, in eV", "methods_and_checks": ["Plane-wave PAW DFT on slabs in the DFT code. Learned potentials proposed the structures, r²SCAN+rVV10 converged them, and any other method is a single point on those. Energies have no zero-point terms. Each member has the fastest of its searched reactions, by transition-state theory at 250 °C and 10 Pa, so the sort can change along the series. A product can fall back until its by-product leaves, or until a further step uses it up, which is assumed to take a second. An H atom that splits off an arriving molecule on a metal is assumed not to return. The layer is one packing in a small periodic cell, on an ideal slab, and a missing molecule repeats in every cell. A real layer has a range of gaps, and boundaries and dirt, and can spread aside to make room. A co-reactant can also change it, as by hydrolysing a silane's remaining ligands. So these numbers don't say whether a real film grows. No barrier in a layer has been checked against a measurement. Forty cases on layers were searched again, from another seed and with twice the effort. In r²SCAN+rVV10, 76 bound states moved by 0.06 eV on average (5% of the binding), and three were lower by 0.2 to 0.9 eV. 126 reactions' tops moved by 0.15 eV (13% of their mean distance from the gas's level): 12 were lower by 0.2 to 1.3 eV, and 14 higher by 0.2 to 1.0. So the fastest rate at 250 °C moved over a hundredfold on 17 of 75 faces. Both searches share their potentials and their rules for sites, and can miss the same path. These are calculated steps on ideal slabs, and no forecast of whether or where a film grows, even where the methods agree. A rule that we built on such steps called 22 of 50 published cases of selective deposition rightly (44%), where always saying “no selectivity” gets 25."], "members": [{"member": "AcOH [acetic acid]", "note": "O–H* + Hf(OiPr)₄ → O–Hf(OiPr)₃* + iPrOH.", "r²SCAN+rVV10": -1.03, "rev-vdW-DF2": -0.84, "optB88-vdW": -1.39, "HSE06-D3(BJ)": -1.01, "ωB97M-V": -1.07}, {"member": "SiMe₂(NMe₂)₂ [bis(dimethylamino)dimethylsilane]", "note": "O–H* + Hf(OiPr)₄ → O–Hf(OiPr)₃* + iPrOH.", "r²SCAN+rVV10": -0.98, "rev-vdW-DF2": -0.75, "optB88-vdW": -1.38, "HSE06-D3(BJ)": -1.01, "ωB97M-V": -1.14}, {"member": "SiMe₃(NMe₂) [(dimethylamino)trimethylsilane]", "note": "O–H* + Hf(OiPr)₄ → O–Hf(OiPr)₃* + iPrOH. Its top is a constrained structure, and no saddle.", "r²SCAN+rVV10": -0.74, "rev-vdW-DF2": -0.48, "optB88-vdW": -1.08, "HSE06-D3(BJ)": -0.67, "ωB97M-V": -0.86}], "agreement": {"margin": 0.1, "all methods": {"on_each_member's_sign": {"agree": 3, "disagree": 0}, "on_each_pair's_order": {"agree": 2, "disagree": 0, "too_close_to_tell": 1}}, "rev-vdW-DF2 against r²SCAN+rVV10": {"on_each_member's_sign": {"agree": 3, "disagree": 0}, "on_each_pair's_order": {"agree": 2, "disagree": 0, "too_close_to_tell": 1}, "mean_difference": 0.227, "mean_absolute_difference_as_percent_of_the_mean_size": 24.7, "mean_absolute_difference_in_changes_between_members_as_percent_of_their_mean_size": 24.1}, "optB88-vdW against r²SCAN+rVV10": {"on_each_member's_sign": {"agree": 3, "disagree": 0}, "on_each_pair's_order": {"agree": 2, "disagree": 0, "too_close_to_tell": 1}, "mean_difference": -0.367, "mean_absolute_difference_as_percent_of_the_mean_size": 40.0, "mean_absolute_difference_in_changes_between_members_as_percent_of_their_mean_size": 20.7}, "HSE06-D3(BJ) against r²SCAN+rVV10": {"on_each_member's_sign": {"agree": 3, "disagree": 0}, "on_each_pair's_order": {"agree": 2, "disagree": 0, "too_close_to_tell": 1}, "mean_difference": 0.02, "mean_absolute_difference_as_percent_of_the_mean_size": 4.4, "mean_absolute_difference_in_changes_between_members_as_percent_of_their_mean_size": 34.5}, "ωB97M-V against r²SCAN+rVV10": {"on_each_member's_sign": {"agree": 3, "disagree": 0}, "on_each_pair's_order": {"agree": 2, "disagree": 0, "too_close_to_tell": 1}, "mean_difference": -0.107, "mean_absolute_difference_as_percent_of_the_mean_size": 11.6, "mean_absolute_difference_in_changes_between_members_as_percent_of_their_mean_size": 41.4}}}]}